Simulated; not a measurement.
{"material": "Pmna PdP₂O₆(210) on P-3m1 Ge₂Sb₂Te₅(0001)", "family": "junctions of semiconductors and insulators", "design": {"substrate": "Ge2Sb2Te5", "film": "PdP2O6", "fit": 1}, "method": "One abrupt interface between two stoichiometric slabs in vacuum, at 0 K, with the film strained to the substrate. Indices are on the axes of each space group's standard setting. Each crystal was relaxed beforehand in r²SCAN+rVV10 in VASP. The learned potential PET-MAD ranked its faces and endings, and with D3 chose the arrangement, and but for magnetic metals and some other magnets set the film's thinning and inner displacements and each slab's far face, which DFT holds as they are. r²SCAN+rVV10 in our DFT code (PAW, 480 eV, dipole correction) relaxed up to 6 Å on each side of the interface, and the same atoms of each slab alone, for up to three pairs of endings. The values are those of the pair with the highest work of separation less the cost of its two cuts, which is the potential's less what the bare slabs gain in DFT. Band edges are those of the unstrained bulk crystals in HSE06, plus any spin–orbit shift from r²SCAN in VASP, lined up by the atoms' potentials in each slab's middle, and followed to the interface along any field there.", "check_against_measurements": {"summary": "The valence offsets were compared with published measurements on 103 pairs, whatever face was measured, and the conduction offsets on 40, many of them derived from measured gaps. They were 0.91 and 0.93 eV off (root mean square). Half of the valence offsets were within 0.38 eV, but 19 missed by over 1 eV, and the worst by 3.9 eV. Sorted afterwards, those with a face that is said to be made neutral by a partly filled plane, or with a warning of a field, did no better than predicting no change, and those with a gap of over 6 eV were about 1.2 eV off. The work and the dipole are unchecked. About a fifth of the library was added after this comparison: most of its magnets, ordered alloys and semimetals, every crystal of over 24 atoms, and those with Pr, Nd or a noble gas.", "properties": {"valence offset": {"bar": "missed, with a mean error in a change of 0.92 eV, against a bar of 0.35 and 1.76 for predicting no change", "least_change_taken_as_resolved": "0.95 eV"}, "conduction offset": {"bar": "missed, with a mean error in a change of 0.70 eV, against a bar of 0.35 and 1.42 for predicting no change", "least_change_taken_as_resolved": "0.95 eV"}}}, "warnings": ["Spin–orbit coupling may close or invert Ge₂Sb₂Te₅'s gap, which these edges don't allow for, so they may be out by a few tenths of an eV.", "Ge₂Sb₂Te₅ is a small ordered cell, which stands for a crystal whose mixed atoms are usually disordered. Its gap and band edges may differ from a random one's by a few tenths of an eV.", "Nothing tests how far the two crystals would react in time, or whether this interface could be grown. Other faces, endings or oxygen contents can give very different values."], "caution": "Some of these results are doubtful; see the notes after them.", "substrate": {"formula": "Ge2Sb2Te5", "space_group": "P-3m1", "lattice_lengths_A": [4.243, 4.243, 17.33], "face": "(0001)", "cells_in_the_ending": 1, "outer_planes_before_relaxing": "Te, Sb at 1.7 Å", "on_the_relaxed_bare_face": "each element's outermost atom lies at a depth of 0.0 Å for Te, 1.7 Å for Sb and 5.4 Å for Ge", "hse06_gap_eV": 0.33, "r2scan_rvv10_gap_without_spin_orbit_coupling_eV": 0.37, "spin_orbit_coupling_included": true, "bare_ionisation_energy_eV": 4.65, "bare_electron_affinity_eV": 4.32}, "film": {"formula": "PdP2O6", "space_group": "Pmna", "lattice_lengths_A": [12.543, 4.456, 4.148], "face": "(210)", "cells_in_the_ending": 1, "outer_planes_before_relaxing": "O₂, P₂O₂ at 1.3 Å, Pd₂O₄ at 1.9 Å, P₂O₂ at 2.4 Å", "on_the_relaxed_bare_face": "each element's outermost atom lies at a depth of 0.0 Å for O, 1.3 Å for P and 1.9 Å for Pd", "note": "The lattice lengths are the unstrained crystal's, and the bare levels the strained film's.", "hse06_gap_eV": 3.95, "r2scan_rvv10_gap_without_spin_orbit_coupling_eV": 2.23, "spin_orbit_coupling_included": true, "bare_ionisation_energy_eV": 9.12, "bare_electron_affinity_eV": 5.17}, "fit": "1 cell of PdP₂O₆(210) on 4 of Ge₂Sb₂Te₅(0001), with [001] along [11-20], in 62.4 Å² and 162 atoms; the film is strained by +2.3% and −4.5% in the plane and +1.5% along its normal", "values": {"valence_offset_eV": -1.79, "conduction_offset_eV": 1.83, "work_of_separation_J_per_m2": 0.67, "shortest_distance_across_A": 2.55, "interface_dipole_eV": 2.67, "alignment": "straddling (type I), with the lower conduction edge in Ge₂Sb₂Te₅ and the higher valence edge in Ge₂Sb₂Te₅"}, "standard_errors": {}, "definitions": {"valence_offset_eV": "The film's valence edge less the substrate's.", "conduction_offset_eV": "The film's conduction edge less the substrate's.", "work_of_separation_J_per_m2": "The energy to part the interface into two relaxed slabs, with the film still strained.", "shortest_distance_across_A": "The shortest distance between an atom of the substrate and one of the film.", "interface_dipole_eV": "How far joining raises the film's levels against the substrate's, from where a common vacuum level puts them."}, "search": ["the learned potential PET-MAD, with D3's dispersion, relaxed 32 placings, and has a work of separation of 0.68 J/m² for this one", "Ge₂Sb₂Te₅ ends, before relaxing and in one cell of its face, in Te, Sb at 1.7 Å", "PdP₂O₆ ends, before relaxing and in one cell of its face, in O₂, P₂O₂ at 1.3 Å, Pd₂O₄ at 1.9 Å, P₂O₂ at 2.4 Å"], "other_endings": [], "bonding": "shortest distance across 2.55 Å (Pd–Te, the film's atom first); contacts within 1.17 times their covalent radii and 0.7 Å of both atoms' shortest: Pd–Te 3.2 per nm² at 2.55 Å", "structure": {"cell_A": [[4.243, 0.0, 0.0], [0.0, 14.699, 0.0], [0.0, 0.0, 67.2]], "symbols": "Te Sb Te Ge Te Ge Te Sb Te Te Sb Te Ge Te Ge Te Sb Te Te Sb Te Ge Te Ge Te Sb Te Te Sb Te Ge Te Ge Te Sb Te Te Sb Te Ge Te Ge Te Sb Te Te Sb Te Ge Te Ge Te Sb Te Te Sb Te Ge Te Ge Te Sb Te Te Sb Te Ge Te Ge Te Sb Te O O O O P P O O Pd Pd O O P P O O O O O O O O P P O O Pd Pd O O P P O O O O O O O O P P O O Pd Pd O O P P O O O O O O O O P P O O Pd Pd O O P P O O O O O O O O P P O O Pd Pd O O P P O O O O", "substrate_atoms": 72, "positions_from_the_learned_potential_A": [[2.12, 1.23, 7.59], [0.01, 0.0, 9.3], [0.0, 2.45, 11.31], [2.12, 1.22, 12.97], [0.0, 0.0, 14.69], [4.24, 2.45, 16.41], [2.12, 1.22, 18.07], [0.0, 0.0, 20.1], [4.24, 2.45, 21.8], [2.12, 1.22, 24.91], [0.0, 0.0, 26.61], [4.24, 2.45, 28.64], [2.12, 1.22, 30.3], [0.0, 0.0, 32.02], [4.24, 2.45, 33.74], [2.02, 1.27, 35.3], [4.12, 14.5, 37.19], [0.85, 2.49, 40.35], [0.0, 4.9, 7.59], [2.13, 3.68, 9.3], [2.12, 6.13, 11.31], [0.0, 4.9, 12.97], [2.12, 3.67, 14.69], [2.12, 6.12, 16.41], [0.0, 4.9, 18.07], [2.12, 3.67, 20.1], [2.12, 6.12, 21.8], [0.0, 4.9, 24.91], [2.12, 3.67, 26.61], [2.12, 6.12, 28.64], [0.0, 4.9, 30.3], [2.12, 3.67, 32.02], [2.12, 6.12, 33.74], [0.04, 4.93, 35.38], [2.89, 3.47, 38.57], [2.34, 6.21, 39.0], [2.12, 8.58, 7.59], [0.01, 7.35, 9.3], [0.0, 9.8, 11.31], [2.12, 8.57, 12.97], [0.0, 7.35, 14.69], [4.24, 9.8, 16.41], [2.12, 8.57, 18.07], [0.0, 7.35, 20.1], [4.24, 9.8, 21.8], [2.12, 8.57, 24.91], [0.0, 7.35, 26.61], [4.24, 9.8, 28.64], [2.12, 8.57, 30.3], [0.0, 7.35, 32.02], [4.24, 9.8, 33.74], [2.23, 8.62, 35.3], [0.09, 7.15, 37.18], [3.45, 9.86, 40.34], [0.0, 12.25, 7.59], [2.13, 11.03, 9.3], [2.12, 13.48, 11.31], [0.0, 12.25, 12.97], [2.12, 11.02, 14.69], [2.12, 13.47, 16.41], [0.0, 12.25, 18.07], [2.12, 11.02, 20.1], [2.12, 13.47, 21.8], [0.0, 12.25, 24.91], [2.12, 11.02, 26.61], [2.12, 13.47, 28.64], [0.0, 12.25, 30.3], [2.12, 11.02, 32.02], [2.12, 13.47, 33.74], [4.2, 12.28, 35.39], [1.4, 10.82, 38.55], [1.89, 13.56, 39.01], [3.02, 12.98, 59.61], [1.21, 5.62, 59.61], [0.48, 11.43, 58.45], [3.75, 4.07, 58.44], [3.67, 12.64, 58.35], [0.57, 5.28, 58.34], [0.17, 13.74, 57.59], [4.07, 6.39, 57.59], [3.29, 0.67, 57.73], [0.96, 8.01, 57.74], [2.11, 2.31, 57.81], [2.13, 9.66, 57.82], [2.73, 3.6, 57.31], [1.5, 10.95, 57.32], [1.62, 4.7, 57.24], [2.62, 12.05, 57.24], [2.48, 0.21, 55.94], [1.76, 7.56, 55.94], [3.52, 3.57, 56.03], [0.72, 10.92, 56.04], [0.07, 13.76, 54.61], [4.17, 6.41, 54.61], [3.27, 0.25, 54.66], [0.97, 7.61, 54.67], [4.06, 1.46, 54.28], [0.17, 8.81, 54.29], [3.09, 3.17, 54.12], [1.15, 10.52, 54.13], [2.28, 4.94, 53.88], [1.96, 12.28, 53.88], [3.09, 6.13, 53.47], [1.15, 13.47, 53.47], [2.05, 7.34, 53.51], [2.19, 14.68, 53.51], [2.51, 2.7, 52.24], [1.73, 10.04, 52.26], [3.84, 6.17, 52.18], [0.38, 13.52, 52.19], [0.06, 1.53, 50.91], [4.17, 8.88, 50.92], [3.27, 2.74, 50.96], [0.97, 10.09, 50.97], [4.07, 3.94, 50.55], [0.16, 11.28, 50.56], [3.17, 5.67, 50.37], [1.06, 13.01, 50.38], [2.28, 7.41, 50.19], [1.96, 0.05, 50.19], [3.09, 8.6, 49.79], [1.15, 1.24, 49.78], [2.05, 9.8, 49.83], [2.19, 2.44, 49.82], [2.51, 5.16, 48.56], [1.73, 12.51, 48.57], [3.84, 8.64, 48.5], [0.38, 1.29, 48.5], [0.06, 4.0, 47.23], [4.17, 11.35, 47.23], [3.27, 5.2, 47.27], [0.97, 12.55, 47.28], [4.09, 6.39, 46.87], [0.14, 13.74, 46.88], [3.2, 8.14, 46.69], [1.04, 0.79, 46.69], [2.27, 9.88, 46.52], [1.97, 2.53, 46.52], [3.08, 11.06, 46.09], [1.16, 3.71, 46.08], [2.04, 12.28, 46.14], [2.2, 4.92, 46.13], [2.59, 7.65, 44.85], [1.66, 0.29, 44.86], [3.77, 11.1, 44.77], [0.47, 3.75, 44.76], [0.17, 6.46, 43.55], [4.09, 13.8, 43.54], [3.36, 7.66, 43.57], [0.89, 0.3, 43.58], [4.19, 8.84, 43.14], [0.06, 1.49, 43.15], [3.37, 10.62, 42.77], [0.9, 3.26, 42.78], [2.35, 12.3, 42.52], [1.91, 4.95, 42.54], [3.09, 13.59, 42.29], [1.16, 6.23, 42.3], [1.96, 0.02, 42.44], [2.29, 7.37, 42.43], [3.83, 13.83, 41.03], [0.42, 6.45, 41.04]], "relaxed_positions_A": [[2.12, 1.23, 7.59], [0.01, 0.0, 9.3], [0.0, 2.45, 11.31], [2.12, 1.22, 12.97], [0.0, 0.0, 14.69], [4.24, 2.45, 16.41], [2.12, 1.22, 18.07], [0.0, 0.0, 20.1], [4.24, 2.45, 21.8], [2.12, 1.22, 24.91], [0.0, 0.0, 26.61], [4.24, 2.45, 28.64], [2.12, 1.22, 30.3], [0.0, 0.0, 32.02], [4.24, 2.45, 33.74], [1.99, 1.27, 35.38], [4.21, 14.5, 37.14], [0.87, 2.46, 40.34], [0.0, 4.9, 7.59], [2.13, 3.68, 9.3], [2.12, 6.13, 11.31], [0.0, 4.9, 12.97], [2.12, 3.67, 14.69], [2.12, 6.12, 16.41], [0.0, 4.9, 18.07], [2.12, 3.67, 20.1], [2.12, 6.12, 21.8], [0.0, 4.9, 24.91], [2.12, 3.67, 26.61], [2.12, 6.12, 28.64], [0.0, 4.9, 30.3], [2.12, 3.67, 32.02], [2.12, 6.12, 33.74], [0.04, 4.9, 35.43], [2.93, 3.44, 38.57], [2.34, 6.12, 38.99], [2.12, 8.58, 7.59], [0.01, 7.35, 9.3], [0.0, 9.8, 11.31], [2.12, 8.57, 12.97], [0.0, 7.35, 14.69], [4.24, 9.8, 16.41], [2.12, 8.57, 18.07], [0.0, 7.35, 20.1], [4.24, 9.8, 21.8], [2.12, 8.57, 24.91], [0.0, 7.35, 26.61], [4.24, 9.8, 28.64], [2.12, 8.57, 30.3], [0.0, 7.35, 32.02], [4.24, 9.8, 33.74], [2.26, 8.62, 35.38], [0.03, 7.14, 37.14], [3.39, 9.81, 40.34], [0.0, 12.25, 7.59], [2.13, 11.03, 9.3], [2.12, 13.48, 11.31], [0.0, 12.25, 12.97], [2.12, 11.02, 14.69], [2.12, 13.47, 16.41], [0.0, 12.25, 18.07], [2.12, 11.02, 20.1], [2.12, 13.47, 21.8], [0.0, 12.25, 24.91], [2.12, 11.02, 26.61], [2.12, 13.47, 28.64], [0.0, 12.25, 30.3], [2.12, 11.02, 32.02], [2.12, 13.47, 33.74], [4.2, 12.25, 35.43], [1.32, 10.79, 38.56], [1.9, 13.47, 38.99], [3.03, 12.98, 59.59], [1.22, 5.62, 59.59], [0.48, 11.42, 58.43], [3.76, 4.07, 58.42], [3.67, 12.63, 58.33], [0.57, 5.28, 58.32], [0.18, 13.74, 57.57], [4.07, 6.39, 57.57], [3.29, 0.66, 57.71], [0.96, 8.01, 57.72], [2.11, 2.31, 57.79], [2.14, 9.66, 57.8], [2.73, 3.59, 57.29], [1.51, 10.94, 57.3], [1.62, 4.69, 57.22], [2.62, 12.04, 57.22], [2.48, 0.2, 55.92], [1.76, 7.56, 55.92], [3.52, 3.57, 56.01], [0.72, 10.92, 56.02], [0.07, 13.76, 54.59], [4.17, 6.41, 54.59], [3.27, 0.25, 54.64], [0.97, 7.6, 54.65], [4.06, 1.46, 54.26], [0.17, 8.81, 54.27], [3.09, 3.17, 54.1], [1.15, 10.51, 54.11], [2.28, 4.94, 53.86], [1.96, 12.28, 53.86], [3.09, 6.13, 53.45], [1.15, 13.47, 53.45], [2.05, 7.33, 53.49], [2.19, 14.67, 53.49], [2.51, 2.69, 52.22], [1.73, 10.04, 52.24], [3.85, 6.17, 52.16], [0.38, 13.52, 52.17], [0.06, 1.53, 50.89], [4.18, 8.88, 50.9], [3.27, 2.73, 50.94], [0.97, 10.08, 50.95], [4.07, 3.93, 50.53], [0.16, 11.27, 50.54], [3.17, 5.67, 50.35], [1.06, 13.01, 50.36], [2.28, 7.41, 50.17], [1.96, 0.05, 50.17], [3.09, 8.59, 49.77], [1.15, 1.24, 49.76], [2.05, 9.8, 49.81], [2.19, 2.44, 49.8], [2.51, 5.16, 48.54], [1.73, 12.5, 48.55], [3.85, 8.63, 48.48], [0.38, 1.29, 48.48], [0.06, 3.99, 47.21], [4.18, 11.34, 47.21], [3.27, 5.2, 47.25], [0.97, 12.55, 47.26], [4.1, 6.39, 46.86], [0.15, 13.74, 46.87], [3.2, 8.14, 46.67], [1.04, 0.79, 46.68], [2.28, 9.88, 46.49], [1.96, 2.53, 46.49], [3.08, 11.06, 46.06], [1.16, 3.71, 46.06], [2.04, 12.27, 46.12], [2.2, 4.92, 46.11], [2.59, 7.64, 44.85], [1.66, 0.28, 44.85], [3.78, 11.1, 44.75], [0.47, 3.75, 44.74], [0.17, 6.45, 43.55], [4.08, 13.8, 43.55], [3.37, 7.65, 43.58], [0.88, 0.3, 43.58], [4.19, 8.84, 43.15], [0.06, 1.49, 43.16], [3.34, 10.61, 42.76], [0.91, 3.25, 42.76], [2.34, 12.3, 42.52], [1.91, 4.95, 42.52], [3.09, 13.6, 42.29], [1.16, 6.24, 42.29], [1.95, 0.02, 42.44], [2.3, 7.37, 42.43], [3.83, 13.84, 41.04], [0.42, 6.48, 41.04]], "largest_force_eV_per_A": 0.039}, "notes_on_the_results": {"warnings": ["Alone, the slab of PdP₂O₆ has states deep in its gap, as a face that isn't fully reconstructed does. Its bare levels, the dipole and the work may therefore be far from a real surface's, and so may the line-up where the crystals hardly bond.", "The joined cell has rearranged, moving an atom of Te in Ge₂Sb₂Te₅ by 1.5 Å, and another search could end elsewhere."]}, "run_times": ["structure search with the learned potential PET-MAD and D3 (162 atoms): 601 s on 16 vCPUs (AMD EPYC).", "r²SCAN+rVV10 potentials and edges of a bulk crystal in our DFT code, 2 runs (9 to 18 atoms): 9 s each on 16 vCPUs (AMD EPYC).", "HSE06 band edges of a bulk crystal in our DFT code, 2 runs (9 to 18 atoms): 17 to 20 s each on 16 vCPUs (AMD EPYC, Intel Xeon).", "r²SCAN+rVV10 relaxation of a slab in our DFT code, 3 runs (72 to 162 atoms): 40 to 471 s each on 16 vCPUs (AMD EPYC).", "r²SCAN+rVV10 single point of a slab in our DFT code, 3 runs (72 to 162 atoms): 70 to 304 s each on 16 vCPUs (AMD EPYC, Intel Xeon)."]}